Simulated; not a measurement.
{"material": "I4₁/a BaMoO₄(001) on Pm-3m SrMnO₃(100)", "family": "junctions of semiconductors and insulators", "design": {"substrate": "SrMnO3", "film": "BaMoO4", "fit": 1}, "method": "One abrupt interface between two stoichiometric slabs in vacuum, at 0 K, with the film strained to the substrate. Indices are on the axes of each space group's standard setting. Each crystal was relaxed beforehand in r²SCAN+rVV10 in VASP. The learned potential PET-MAD ranked its faces and endings, and with D3 chose the arrangement, and but for magnetic metals and some other magnets set the film's thinning and inner displacements and each slab's far face, which DFT holds as they are. r²SCAN+rVV10 in our DFT code (PAW, 480 eV, dipole correction) relaxed up to 6 Å on each side of the interface, and the same atoms of each slab alone, for up to three pairs of endings. The values are those of the pair with the highest work of separation less the cost of its two cuts, which is the potential's less what the bare slabs gain in DFT. Band edges are those of the unstrained bulk crystals in HSE06, plus any spin–orbit shift from r²SCAN in VASP, lined up by the atoms' potentials in each slab's middle, and followed to the interface along any field there.", "check_against_measurements": {"summary": "The valence offsets were compared with published measurements on 103 pairs, whatever face was measured, and the conduction offsets on 40, many of them derived from measured gaps. They were 0.91 and 0.93 eV off (root mean square). Half of the valence offsets were within 0.38 eV, but 19 missed by over 1 eV, and the worst by 3.9 eV. Sorted afterwards, those with a face that is said to be made neutral by a partly filled plane, or with a warning of a field, did no better than predicting no change, and those with a gap of over 6 eV were about 1.2 eV off. The work and the dipole are unchecked. About a fifth of the library was added after this comparison: most of its magnets, ordered alloys and semimetals, every crystal of over 24 atoms, and those with Pr, Nd or a noble gas.", "properties": {"valence offset": {"bar": "missed, with a mean error in a change of 0.92 eV, against a bar of 0.35 and 1.76 for predicting no change", "least_change_taken_as_resolved": "0.95 eV"}, "conduction offset": {"bar": "missed, with a mean error in a change of 0.70 eV, against a bar of 0.35 and 1.42 for predicting no change", "least_change_taken_as_resolved": "0.95 eV"}}}, "known_limit": "Our DFT code often warns that a k-mesh, which is shifted off Γ, lacks the crystal's symmetry. For 107 bulk crystals with that warning, the HSE06 gaps were within 0.1 eV of VASP's. Its effect on the slabs is untested.", "warnings": ["HSE06 can miss a magnet's gap by over 1 eV. It makes those of iron(III)'s and chromium(III)'s oxides too wide, and those of manganese(II)'s compounds too narrow.", "Nothing tests how far the two crystals would react in time, or whether this interface could be grown. Other faces, endings or oxygen contents can give very different values."], "caution": "Some of these results are doubtful; see the notes after them.", "substrate": {"formula": "SrMnO3", "space_group": "Pm-3m", "lattice_lengths_A": [3.789, 3.789, 3.789], "face": "(100)", "cells_in_the_ending": 1, "outer_planes_before_relaxing": "Mn₂O₄, Sr₂O₂ at 1.9 Å", "on_the_relaxed_bare_face": "each element's outermost atom lies at a depth of 0.0 Å for O, 0.1 Å for Mn and 1.8 Å for Sr", "space_group_note": "The group is that without the spins. The cell was relaxed in a magnetic order of lower symmetry.", "hse06_gap_eV": 1.95, "r2scan_rvv10_gap_without_spin_orbit_coupling_eV": 0.97, "spin_orbit_coupling_included": false, "bare_ionisation_energy_eV": 7.94, "bare_electron_affinity_eV": 5.99}, "film": {"formula": "BaMoO4", "space_group": "I4_1/a", "lattice_lengths_A": [5.588, 5.588, 12.626], "face": "(001)", "cells_in_the_ending": 1, "outer_planes_before_relaxing": "O₂, BaMo at 1.0 Å, O₂ at 2.0 Å", "on_the_relaxed_bare_face": "each element's outermost atom lies at a depth of 0.0 Å for O, 0.9 Å for Ba and 1.0 Å for Mo", "note": "The lattice lengths are the unstrained crystal's, and the bare levels the strained film's.", "hse06_gap_eV": 5.52, "r2scan_rvv10_gap_without_spin_orbit_coupling_eV": 4.45, "spin_orbit_coupling_included": true, "bare_ionisation_energy_eV": 7.9, "bare_electron_affinity_eV": 2.37}, "fit": "1 cell of BaMoO₄(001) on 1 of SrMnO₃(100), with [010] along [011], in 28.7 Å² and 96 atoms; the film is strained by −4.1% and −4.1% in the plane and +3.9% along its normal", "values": {"valence_offset_eV": -1.03, "conduction_offset_eV": 2.54, "work_of_separation_J_per_m2": 1.41, "shortest_distance_across_A": 2.01, "interface_dipole_eV": -1.07, "alignment": "straddling (type I), with the lower conduction edge in SrMnO₃ and the higher valence edge in SrMnO₃"}, "standard_errors": {}, "definitions": {"valence_offset_eV": "The film's valence edge less the substrate's.", "conduction_offset_eV": "The film's conduction edge less the substrate's.", "work_of_separation_J_per_m2": "The energy to part the interface into two relaxed slabs, with the film still strained.", "shortest_distance_across_A": "The shortest distance between an atom of the substrate and one of the film.", "interface_dipole_eV": "How far joining raises the film's levels against the substrate's, from where a common vacuum level puts them."}, "search": ["the learned potential PET-MAD, with D3's dispersion, relaxed 32 placings of 2 pairs of endings, and has a work of separation of 1.11 J/m² for this one", "SrMnO₃ ends, before relaxing and in one cell of its face, in Mn₂O₄, Sr₂O₂ at 1.9 Å", "BaMoO₄ ends, before relaxing and in one cell of its face, in O₂, BaMo at 1.0 Å, O₂ at 2.0 Å", "the potential has no spin, and was given Ge in place of Mn"], "other_endings": ["in the same DFT with SrMnO₃ ending in Sr₂O₂, Mn₂O₄ at 1.9 Å, which ranks 0.75 J/m² behind: valence offset −2.54 eV, conduction offset +1.04 eV, dipole +1.28 eV and work of separation 0.80 J/m², with a bare ionisation energy of 4.08 eV for SrMnO₃ and O–Sr nearest across (its joined cell's furthest atom, of O, moved 0.71 Å; less sure, for next to no gap in the joined cell and states deep in a bare slab's gap)"], "bonding": "shortest distance across 2.01 Å (O–Mn, the film's atom first); contacts within 1.17 times their covalent radii and 0.7 Å of both atoms' shortest: O–Mn 7.0 per nm² at 2.01–2.04 Å, Ba–O 10.4 per nm² at 2.64–3.19 Å", "magnetism": ["bulk SrMnO₃ is antiferromagnetic, with 2.7 µB on Mn, which came lowest from 4 collinear starts in VASP's r²SCAN before it was relaxed, by 11 meV for each magnetic atom; longer and non-collinear orders weren't tried, and the real crystal's may differ", "in our DFT code's spheres, which differ from VASP's, its magnetic atoms nearest the interface have 2.4 µB on Mn, against 2.3 µB on Mn at the bare face; inside the slab they have 2.4 µB on Mn", "SrMnO₃'s cells are counted as magnetic ones, and its slab's moments needn't cancel", "SrMnO₃'s edges leave out spin–orbit coupling", "with spins started as in the bulk, the joined cell has 0.0 µB, and its parts 0.0"], "moments_of_the_structures_atoms_bohr_magnetons": [-0.0, 0.02, -0.0, -0.02, 2.39, -0.0, 0.0, -2.39, 0.0, -0.0, -0.0, -0.01, -0.0, 0.01, 2.39, 0.0, 0.0, -2.39, -0.0, -0.0, -0.0, -0.0, -0.0, 0.0, 2.38, -0.0, -0.0, -2.38, -0.0, -0.0, 0.0, -0.0, 0.0, 0.0, 2.38, 0.0, 0.0, -2.38, 0.0, 0.0, -0.0, -0.0, 0.0, 0.0, 2.38, 0.0, -0.0, -2.38, -0.0, -0.0, 0.0, -0.0, 0.0, 0.0, 2.35, 0.01, 0.02, -2.36, -0.0, -0.02, 0.0, 0.0, -0.0, -0.0, 0.0, 0.0, 0.0, 0.0, -0.0, -0.0, 0.0, 0.0, 0.0, -0.0, -0.0, -0.0, 0.0, 0.0, -0.0, 0.0, 0.0, 0.0, -0.0, -0.0, -0.0, -0.0, -0.0, 0.0, -0.0, 0.0, 0.0, -0.0, -0.0, -0.0, -0.01, 0.01], "structure": {"cell_A": [[5.358, 0.0, 0.0], [0.0, 5.358, 0.0], [0.0, 0.0, 56.0]], "symbols": "Sr O Sr O Mn O O Mn O O Sr O Sr O Mn O O Mn O O Sr O Sr O Mn O O Mn O O Sr O Sr O Mn O O Mn O O Sr O Sr O Mn O O Mn O O Sr O Sr O Mn O O Mn O O O O Ba Mo O O O O Ba Mo O O O O Ba Mo O O O O Ba Mo O O O O Ba Mo O O O O Ba Mo O O", "substrate_atoms": 60, "positions_from_the_learned_potential_A": [[2.68, 0.0, 7.71], [0.0, 5.36, 7.57], [0.0, 2.68, 7.71], [2.68, 2.68, 7.57], [0.0, 5.36, 9.44], [1.34, 4.02, 9.48], [1.34, 1.34, 9.48], [2.68, 2.68, 9.44], [4.02, 1.34, 9.48], [4.02, 4.02, 9.48], [5.36, 2.68, 11.39], [2.68, 2.68, 11.37], [2.68, 0.0, 11.39], [5.36, 5.36, 11.37], [2.68, 2.68, 13.27], [4.02, 1.34, 13.27], [4.02, 4.02, 13.27], [0.0, 0.0, 13.27], [1.34, 4.02, 13.27], [1.34, 1.34, 13.27], [2.68, -0.0, 15.17], [0.0, 0.0, 15.17], [-0.0, 2.68, 15.17], [2.68, 2.68, 15.17], [0.0, 0.0, 17.06], [1.34, 4.02, 17.06], [1.34, 1.34, 17.06], [2.68, 2.68, 17.06], [4.02, 1.34, 17.06], [4.02, 4.02, 17.06], [-0.0, 2.68, 18.96], [2.68, 2.68, 18.96], [2.68, -0.0, 18.96], [0.0, 0.0, 18.96], [2.68, 2.68, 20.85], [4.02, 1.34, 20.85], [4.02, 4.02, 20.85], [0.0, 0.0, 20.85], [1.34, 4.02, 20.85], [1.34, 1.34, 20.85], [2.68, -0.0, 22.75], [0.0, 0.0, 22.75], [-0.0, 2.68, 22.75], [2.68, 2.68, 22.75], [0.01, 5.36, 24.65], [1.32, 4.0, 24.59], [1.36, 1.32, 24.62], [2.67, 2.68, 24.65], [4.03, 1.35, 24.69], [4.0, 4.04, 24.67], [0.0, 2.68, 26.57], [2.56, 2.73, 26.55], [2.67, 5.34, 26.57], [0.12, 5.33, 26.55], [2.72, 2.69, 28.41], [3.92, 1.26, 28.23], [4.15, 3.9, 28.39], [5.34, 0.05, 28.42], [1.47, 4.16, 28.68], [1.19, 1.51, 28.61], [4.15, 2.05, 48.43], [2.84, 4.59, 48.43], [0.82, 0.65, 47.48], [3.5, 3.32, 47.41], [4.83, 4.01, 46.45], [2.17, 2.64, 46.44], [2.22, 5.34, 45.2], [4.78, 1.31, 45.2], [0.82, 3.33, 44.18], [3.5, 0.65, 44.18], [2.8, 1.91, 43.15], [4.2, 4.75, 43.15], [1.52, 4.75, 41.94], [0.13, 1.9, 41.93], [3.5, 3.32, 40.91], [0.82, 0.65, 40.9], [2.07, 1.34, 39.87], [4.92, 5.31, 39.88], [4.92, 2.63, 38.65], [2.07, 4.02, 38.65], [3.5, 0.65, 37.63], [0.82, 3.33, 37.63], [0.13, 4.58, 36.6], [1.52, 2.07, 36.59], [4.2, 2.07, 35.38], [2.81, 4.58, 35.38], [0.78, 0.53, 34.38], [3.4, 3.28, 34.34], [4.53, 4.07, 33.22], [1.95, 2.74, 33.46], [2.05, 5.33, 31.72], [4.26, 1.46, 32.7], [0.53, 3.14, 30.95], [3.47, 0.88, 31.27], [3.04, 2.43, 30.45], [4.85, 0.12, 30.4]], "relaxed_positions_A": [[2.68, 0.0, 7.71], [0.0, 5.36, 7.57], [0.0, 2.68, 7.71], [2.68, 2.68, 7.57], [0.0, 5.36, 9.44], [1.34, 4.02, 9.48], [1.34, 1.34, 9.48], [2.68, 2.68, 9.44], [4.02, 1.34, 9.48], [4.02, 4.02, 9.48], [5.36, 2.68, 11.39], [2.68, 2.68, 11.37], [2.68, 0.0, 11.39], [5.36, 5.36, 11.37], [2.68, 2.68, 13.27], [4.02, 1.34, 13.27], [4.02, 4.02, 13.27], [0.0, 0.0, 13.27], [1.34, 4.02, 13.27], [1.34, 1.34, 13.27], [2.68, 0.0, 15.17], [0.0, 0.0, 15.17], [0.0, 2.68, 15.17], [2.68, 2.68, 15.17], [0.0, 0.0, 17.06], [1.34, 4.02, 17.06], [1.34, 1.34, 17.06], [2.68, 2.68, 17.06], [4.02, 1.34, 17.06], [4.02, 4.02, 17.06], [0.0, 2.68, 18.96], [2.68, 2.68, 18.96], [2.68, 0.0, 18.96], [0.0, 0.0, 18.96], [2.68, 2.68, 20.85], [4.02, 1.34, 20.85], [4.02, 4.02, 20.85], [0.0, 0.0, 20.85], [1.34, 4.02, 20.85], [1.34, 1.34, 20.85], [2.68, 0.0, 22.75], [0.0, 0.0, 22.75], [0.0, 2.68, 22.75], [2.68, 2.68, 22.75], [0.01, 5.36, 24.64], [1.32, 4.0, 24.58], [1.36, 1.32, 24.61], [2.67, 2.68, 24.64], [4.03, 1.36, 24.7], [4.0, 4.04, 24.67], [0.01, 2.67, 26.57], [2.54, 2.73, 26.55], [2.67, 5.33, 26.57], [0.13, 5.32, 26.55], [2.73, 2.68, 28.39], [3.93, 1.27, 28.19], [4.14, 3.91, 28.35], [5.34, 0.04, 28.4], [1.46, 4.16, 28.63], [1.19, 1.49, 28.57], [4.16, 2.06, 48.39], [2.85, 4.59, 48.39], [0.83, 0.65, 47.44], [3.51, 3.33, 47.38], [4.84, 4.01, 46.41], [2.18, 2.64, 46.41], [2.23, 5.34, 45.16], [4.79, 1.31, 45.16], [0.83, 3.33, 44.15], [3.51, 0.65, 44.14], [2.81, 1.91, 43.12], [4.2, 4.75, 43.12], [1.53, 4.76, 41.9], [0.14, 1.91, 41.9], [3.51, 3.33, 40.87], [0.83, 0.65, 40.87], [2.08, 1.34, 39.84], [4.93, 5.31, 39.84], [4.93, 2.63, 38.62], [2.08, 4.02, 38.62], [3.51, 0.65, 37.59], [0.83, 3.33, 37.59], [0.13, 4.59, 36.56], [1.53, 2.07, 36.56], [4.21, 2.08, 35.34], [2.81, 4.58, 35.34], [0.78, 0.53, 34.34], [3.41, 3.28, 34.31], [4.53, 4.07, 33.18], [1.95, 2.74, 33.43], [2.04, 5.35, 31.7], [4.27, 1.47, 32.66], [0.55, 3.15, 30.9], [3.47, 0.88, 31.23], [3.04, 2.42, 30.39], [4.83, 0.11, 30.34]], "largest_force_eV_per_A": 0.071}, "notes_on_the_results": {"warnings": ["Alone, the slab of SrMnO₃ has states deep in its gap, as a face that isn't fully reconstructed does. Its bare levels, the dipole and the work may therefore be far from a real surface's, and so may the line-up where the crystals hardly bond.", "In the slab of BaMoO₄, the elements' potentials have shifted from the bulk's by amounts that differ by 0.38 eV, and their mean places its edges."]}, "run_times": ["structure search with the learned potential PET-MAD and D3 (96 atoms): 288 s on 16 vCPUs (AMD EPYC).", "r²SCAN+rVV10 potentials and edges of a bulk crystal in our DFT code, 2 runs (10 to 12 atoms): 6 to 9 s each on 16 vCPUs (AMD EPYC).", "HSE06 band edges of a bulk crystal in our DFT code, 2 runs (10 to 12 atoms): 9 to 10 s each on 16 vCPUs (AMD EPYC).", "r²SCAN+rVV10 relaxation of a slab in our DFT code, 4 runs (36 to 96 atoms): 70 to 1,409 s each on 16 vCPUs (Intel Xeon).", "r²SCAN+rVV10 single point of a slab in our DFT code, 3 runs (36 to 96 atoms): 23 to 315 s each on 16 vCPUs (Intel Xeon).", "r²SCAN+rVV10 relaxation of a slab in our DFT code (60 atoms): 1,000 s on 16 vCPUs (Intel Xeon).", "r²SCAN+rVV10 single point of a slab in our DFT code, 2 runs (60 atoms): 203 to 323 s each on 16 vCPUs (AMD EPYC, Intel Xeon)."]}